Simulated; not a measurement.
{"formula": "Cs3NbH8", "space_group": "Cm", "property": "band gap", "method": {"name": "HSE06, without phonons or spin–orbit coupling, but for the values that name the coupling", "program": "dft", "known_error": "In our tests on 150 semiconductors to which it gave 1 to 4 eV, HSE06 missed the measured gap by 0.3 eV on average, and was up to about 1 eV too narrow in ionic ones."}, "notes": ["Coordinates of k are in the reciprocal axes of the conventional cell."], "structure": {"cell": {"a": 8.986, "b": 9.869, "c": 6.617, "beta": 131.13}, "sites": [["Cs", "2a", 0, 0, 0], ["Cs", "4b", -0.0032, 0.2508, 0.4949], ["Nb", "2a", 0.4993, 0, 0.9987], ["H", "2a", 0.2322, 0, 0.7935], ["H", "2a", 0.3774, 0, 0.632], ["H", "2a", 0.4228, 0, 0.1973], ["H", "2a", 0.7325, 0, 0.3721], ["H", "4b", 0.1698, 0.3983, -0.0006], ["H", "4b", 0.4209, 0.1841, 0.9396]], "relaxed_in": "r²SCAN", "starting_structure": "a guess, made by putting other elements into another crystal's structure, and relaxing or resizing it with learned potentials"}, "values": {"band_gap_eV": 3.64, "gap_type": "direct", "valence_top_at": "zone-boundary point k = (1, 0, −0.5)", "conduction_bottom_at": "zone-boundary point k = (1, 0, −0.5)", "least_direct_gap_eV": 3.64, "band_gap_with_spin_orbit_eV": 3.63}, "ground_state": {"method": "r²SCAN", "program": "dft", "energy_above_hull_meV_per_atom": 0, "band_gap_eV": 2.8, "magnetic_order": "none"}, "notes_on_the_results": {"notes": ["The gap with spin–orbit coupling is HSE06's, less the 0.01 eV that the coupling takes from the gap in r²SCAN on this structure."]}, "run_times": {"this_property": ["HSE06 single point with band energies (12 atoms, 48 k-points, bands at 4 k-points): 10 s on 16 vCPUs (AMD EPYC).", "r²SCAN+SOC single point with band energies (12 atoms, 48 k-points, with a search for the band edges over many further k-points): 13 s on 16 vCPUs (AMD EPYC).", "Together these used 6.1 vCPU-minutes.", "Of these, the runs added for a study of the band edges with spin–orbit coupling (methods run: r²SCAN+SOC) used 3.5 vCPU-minutes.", "A calculation may also rest on runs that weren't added for it."]}}